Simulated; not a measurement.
{"formula": "YMnGa4", "space_group": "Pmma", "property": "Bader charges", "method": {"name": "r²SCAN, with Bader's analysis of the density", "program": "our DFT code", "known_error": "In our tests on over 100 crystals, our DFT code's and VASP's mean charges of an element differed by 0.01 e in the median, and by about 0.3 e at most, in perchlorates, where our DFT code's match a calculation with all the electrons."}, "notes": ["Sites are numbered by element in the order of the structure's list, and are given only where an element's atoms differ by 0.05 e or more.", "A Bader charge is not an oxidation state: in a salt it's usually smaller, and in an alloy it also counts how the atoms share the space.", "Our own script averages the atoms' charges, and gives any maximum of the density on a bond between two like atoms of a non-metal or metalloid to those atoms.", "Electrons between the atoms, as in an electride, count as an atom's unless the density has a maximum there.", "The remaining notes are on the crystal's structure and ground state.", "r²SCAN can give a metal moments that are too large, or that the real one lacks, and can choose the wrong order."], "caution": "The crystal's structure or ground state is in some doubt; see the notes after the results.", "values": {"mean_charges_e": {"Y": 1.6, "Mn": -0.06, "Ga": -0.39}, "charges_of_unlike_sites_e": {"Ga1": -0.24, "Ga2": -0.34, "Ga3": -0.48}, "mean_basin_volumes_Å3": {"Y": 16.3, "Mn": 14.0, "Ga": 18.9}}, "structure": {"cell": {"a": 7.676, "b": 4.01, "c": 6.876}, "sites": [["Y", "2e", 0.25, 0, 0.3645], ["Mn", "2e", 0.25, 0, 0.7984], ["Ga", "2a", 0, 0, 0], ["Ga", "2f", 0.25, 0.5, 0.0449], ["Ga", "4j", 0.0669, 0.5, 0.6751]], "relaxed_in": "r²SCAN", "starting_structure": "a guess, made by putting other elements into a known structure and scaling its cell"}, "ground_state": {"method": "r²SCAN", "program": "our DFT code", "energy_above_hull_meV_per_atom": 100, "magnetic_order": "antiferromagnetic"}, "notes_on_the_results": {"notes": ["The remaining notes are on the crystal's structure and ground state.", "Another structure of this formula, one built by analogy with a form of YNiGa₄, in space group Cmcm, lies 24 meV per atom below the crystal."]}, "run_times": {"this_property": ["Our DFT code, r²SCAN single point with Bader charges (12 atoms, 450 k-points, spin-polarised): 1.7 min on 16 vCPUs (Intel Xeon)."]}}